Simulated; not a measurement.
{"formula": "Ba(OH)At", "space_group": "Pnma", "property": "Bader charges", "method": {"name": "r²SCAN+rVV10, with Bader's analysis of the density", "program": "our DFT code", "known_error": "In our tests on over 100 crystals, our DFT code's and VASP's mean charges of an element differed by 0.01 e in the median, and by about 0.3 e at most, in perchlorates, where our DFT code's match a calculation with all the electrons."}, "notes": ["A Bader charge is not an oxidation state: in a salt it's usually smaller, and in an alloy it also counts how the atoms share the space.", "Our own script averages the atoms' charges, and gives any maximum of the density on a bond between two like atoms of a non-metal or metalloid to those atoms.", "The values leave out spin–orbit coupling.", "The remaining notes are on the crystal's structure and ground state.", "Nearly all the compounds of At from which the hull is built are copies of like elements' compounds, so a missing competing phase is likelier than usual.", "Spin–orbit coupling, left out unless a result names it, is strong in At. In our r²SCAN tests it raised four astatides' formation energies by 0.2 eV per At atom, lowered KAtF₄'s by as much, and narrowed the astatides' gaps by up to 0.9 eV.", "The gap in r²SCAN+rVV10 is typically 20 to 30% too narrow, by our tests.", "With spin–orbit coupling a gap in r²SCAN+rVV10 is usually too narrow, so it needn't be nearer the real one than the gap without."], "values": {"mean_charges_e": {"Ba": 1.55, "O": -1.34, "H": 0.53, "At": -0.75}, "mean_basin_volumes_Å3": {"Ba": 27.3, "O": 18.0, "H": 3.6, "At": 54.8}}, "structure": {"cell": {"a": 8.157, "b": 4.523, "c": 11.234}, "sites": [["Ba", "4c", 0.185, 0.25, 0.0769], ["O", "4c", 0.3703, 0.25, 0.4657], ["H", "4c", 0.2938, 0.25, 0.4], ["At", "4c", 0.4715, 0.25, 0.8184]], "relaxed_in": "r²SCAN+rVV10", "starting_structure": "a guess, made by putting other elements into another crystal's structure, with its cell estimated from like compounds, by learned potentials and a fit to DFT's volumes"}, "ground_state": {"method": "r²SCAN+rVV10", "program": "our DFT code", "energy_above_hull_meV_per_atom": 0, "magnetic_order": "none"}, "run_times": {"this_property": ["Our DFT code, r²SCAN+rVV10 single point with Bader charges (16 atoms, 96 k-points): 7 s on 16 vCPUs (AMD EPYC)."]}}